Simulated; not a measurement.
{"material": "Fm-3m LaMg₃(100) on P-4m2 AlInP₂(100) [zincblende (110)]", "family": "metals on semiconductors and insulators", "design": {"substrate": "AlInP2", "film": "LaMg3", "fit": 1}, "method": "One abrupt interface between two stoichiometric slabs in vacuum, at 0 K, with the film strained to the substrate. Indices are on the axes of each space group's standard setting. Each crystal was relaxed beforehand in r²SCAN+rVV10 in VASP. The learned potential PET-MAD ranked its faces and endings, and with D3 chose the arrangement, and but for magnetic metals and some other magnets set the film's thinning and inner displacements and each slab's far face, which DFT holds as they are. r²SCAN+rVV10 in our DFT code (PAW, 480 eV, dipole correction) relaxed up to 6 Å on each side of the interface, and the same atoms of each slab alone, for up to three pairs of endings. The values are those of the pair with the highest work of separation less the cost of its two cuts, which is the potential's less what the bare slabs gain in DFT. Band edges are those of the unstrained bulk crystals in HSE06, plus any spin–orbit shift from r²SCAN in VASP, lined up by the atoms' potentials in each slab's middle, and followed to the interface along any field there.", "check_against_measurements": {"summary": "The barriers were compared with published measurements on 249 pairs, whatever face was measured and with a pair's two barriers related by its measured gap, and were 0.45 eV off for electrons and 0.53 for holes (root mean square), with the largest misses on wide gaps. Their differences between two substrates under one metal beat predicting none, though for electrons only narrowly without the gaps of over 5 eV, but those between two metals on one substrate didn't: they were 0.44 eV off against 0.38, though 70% of those measured at 0.2 eV or more had the right sign. The works were compared with those of 62 pairs, mostly from liquid drops on ceramics or glass and then raised by 28% (the median by which the solid metals' calculated surface energies exceed their liquids' measured surface tensions), and were 0.76 J/m² too high on average, most of all on nitrides, SiC and diamond, and their differences were worse than predicting none (1.04 against 0.54 J/m²). The dipole is unchecked. Where two metals' barriers were calculated to differ by 0.65 eV or more, the measured difference was typically a third of that, so a ranking of metals is the calculation's, and may not hold in real contacts. The 25 electron barriers that were calculated at 0.6 eV or less, with 1.5 eV or more for holes, were 0.5 eV too low on average. About a fifth of the library was added after this comparison: most of its magnets, ordered alloys and semimetals, every crystal of over 24 atoms, and those with Pr, Nd or a noble gas. Eleven electron barriers with those metals, seven of them Cr's, were then 0.77 eV off, or 0.43 without Cr on BN, which was 2.2 eV too low. Three more were stopped unfinished.", "properties": {"electron barrier": {"bar": "missed, with an error in a change of substrate of 0.63 eV, against a bar of 0.40 and 1.31 for predicting no change", "least_change_taken_as_resolved": "0.65 eV"}, "hole barrier": {"bar": "missed, with an error in a change of substrate of 0.80 eV, against a bar of 0.40 and 1.71 for predicting no change", "least_change_taken_as_resolved": "0.8 eV"}}, "failed": {"a barrier's change between two metals on one substrate": "an error of 0.44 eV, against a bar of 0.40 and 0.38 for predicting no change", "work of separation": "an error in a change of 1.04 J/m², against a bar of 0.45 and 0.54 for predicting no change"}}, "known_limit": "Against measurements of liquid metals on crystals with a gap, this method's works of separation did worse than predicting no change. They are those of ideal, clean faces, and can be many times the measured ones, above all on diamond, SiC and nitrides.", "warnings": ["Under this face, AlInP₂'s ordered cell has planes with unlike shares of In and Al, where a random alloy's are alike. So its bare levels and the values belong to this ordering and ending, and needn't be the alloy's.", "AlInP₂ is a small ordered cell, which stands for a crystal whose mixed atoms are usually disordered. Its gap and band edges may differ from a random one's by a few tenths of an eV.", "Nothing tests how far the two crystals would react in time, or whether this interface could be grown. Other faces, endings or oxygen contents can give very different values."], "caution": "Some of these results are doubtful; see the notes after them.", "substrate": {"formula": "AlInP2", "space_group": "P-4m2", "lattice_lengths_A": [4.0, 4.0, 5.688], "face": "(100)", "cells_in_the_ending": 1, "outer_planes_before_relaxing": "InP, AlP at 2.0 Å", "on_the_relaxed_bare_face": "each element's outermost atom lies at a depth of 0.0 Å for P, 0.6 Å for In and 2.1 Å for Al", "hse06_gap_eV": 2.19, "r2scan_rvv10_gap_without_spin_orbit_coupling_eV": 1.84, "spin_orbit_coupling_included": true, "bare_ionisation_energy_eV": 5.78, "bare_electron_affinity_eV": 3.59}, "film": {"formula": "LaMg3", "space_group": "Fm-3m", "lattice_lengths_A": [7.47, 7.47, 7.47], "face": "(100)", "cells_in_the_ending": 1, "outer_planes_before_relaxing": "LaMg, Mg₂ at 1.9 Å", "on_the_relaxed_bare_face": "each element's outermost atom lies at a depth of 0.0 Å for La and 0.2 Å for Mg", "note": "The lattice lengths are the unstrained crystal's, and the bare levels the strained film's.", "bare_work_function_eV": 3.2}, "fit": "5 cells of LaMg₃(100) on 6 of AlInP₂(100), with [031] along [001], in 136.5 Å² and 200 atoms; the film is strained by +1.6% and −3.7% in the plane and +1.4% along its normal", "values": {"electron_barrier_eV": 1.01, "hole_barrier_eV": 1.18, "work_of_separation_J_per_m2": 1.77, "shortest_distance_across_A": 2.68, "interface_dipole_eV": -1.4}, "standard_errors": {}, "definitions": {"electron_barrier_eV": "The substrate's conduction edge less the Fermi level.", "hole_barrier_eV": "The Fermi level less the substrate's valence edge.", "work_of_separation_J_per_m2": "The energy to part the interface into two relaxed slabs, with the film still strained.", "shortest_distance_across_A": "The shortest distance between an atom of the substrate and one of the film.", "interface_dipole_eV": "How far joining raises the film's levels against the substrate's, from where a common vacuum level puts them."}, "search": ["the learned potential PET-MAD, with D3's dispersion, relaxed 32 placings of 4 pairs of endings, and has a work of separation of 1.90 J/m² for this one", "AlInP₂ ends, before relaxing and in one cell of its face, in InP, AlP at 2.0 Å", "LaMg₃ ends, before relaxing and in one cell of its face, in LaMg, Mg₂ at 1.9 Å", "AlInP₂'s indices are on its ordered cell's axes, and its (100) is the (110) face of its parent zincblende"], "other_endings": ["in the same DFT with AlInP₂ ending in AlP, InP at 2.0 Å, which ranks 0.19 J/m² behind: electron barrier 0.85 eV, hole barrier 1.33 eV, dipole −1.41 eV and work of separation 1.59 J/m², with a bare ionisation energy of 5.94 eV for AlInP₂ and Mg–P nearest across (its joined cell's furthest atom, of La, moved 2.28 Å; less sure, for a rearranged joined cell)", "in the same DFT with LaMg₃ ending in Mg₂, LaMg at 1.9 Å, which ranks 0.26 J/m² behind: electron barrier 1.05 eV, hole barrier 1.13 eV, dipole −1.27 eV and work of separation 1.50 J/m², with a bare work function of 3.37 eV for LaMg₃ and Mg–P nearest across (its joined cell's furthest atom, of Mg, moved 2.30 Å; less sure, for a rearranged joined cell and the start of a reaction or of mixing)"], "bonding": "shortest distance across 2.68 Å (Mg–P, the film's atom first); contacts within 1.17 times their covalent radii and 0.7 Å of both atoms' shortest: Mg–P 2.2 per nm² at 2.68–2.76 Å, La–P 7.3 per nm² at 2.80–3.55 Å, Mg–In 7.3 per nm² at 2.81–3.31 Å, La–In 5.9 per nm² at 3.11–3.53 Å, La–Al 0.7 per nm² at 3.28 Å", "structure": {"cell_A": [[0.0, 11.376, 0.0], [-11.999, 0.0, 0.0], [0.0, 0.0, 48.0]], "symbols": "Al P In P Al P In P Al P In P Al P In P Al P In P Al P In P Al P In P Al P In P Al P In P Al P In P Al P In P Al P In P Al P In P Al P In P Al P In P Al P In P Al P In P Al P In P Al P In P Al P In P Al P In P Al P In P Al P In P Al P In P Al P In P Al P In P Al P In P Al P In P Al P In P Al P In P Mg Mg La Mg Mg Mg La Mg Mg Mg La Mg Mg Mg La Mg Mg Mg La Mg Mg Mg La Mg Mg Mg La Mg Mg Mg La Mg Mg Mg La Mg Mg Mg La Mg Mg Mg La Mg Mg Mg La Mg Mg Mg La Mg Mg Mg La Mg Mg Mg La Mg Mg Mg La Mg Mg Mg La Mg Mg Mg La Mg Mg Mg La Mg Mg Mg La Mg", "substrate_atoms": 120, "positions_from_the_learned_potential_A": [[-6.0, 2.47, 7.79], [-8.0, 1.45, 7.12], [-8.0, 0.02, 9.24], [-6.0, 4.16, 9.41], [-6.0, 2.83, 11.39], [-8.0, 1.53, 11.33], [-8.0, 0.0, 13.36], [-6.0, 4.14, 13.36], [-6.0, 2.84, 15.36], [-8.0, 1.55, 15.36], [-8.0, 0.0, 17.36], [-6.0, 4.14, 17.36], [-6.0, 2.84, 19.36], [-8.0, 1.55, 19.36], [-8.02, 11.33, 21.31], [-5.96, 4.14, 21.38], [-6.0, 2.9, 23.43], [-8.0, 1.61, 23.19], [-8.19, 0.56, 25.44], [-6.17, 3.96, 25.59], [-6.0, 8.16, 7.79], [-8.0, 7.14, 7.12], [-8.0, 5.71, 9.24], [-6.0, 9.85, 9.41], [-6.0, 8.52, 11.39], [-8.0, 7.21, 11.33], [-8.0, 5.69, 13.36], [-6.0, 9.83, 13.36], [-6.0, 8.53, 15.36], [-8.0, 7.24, 15.36], [-8.0, 5.69, 17.36], [-6.0, 9.83, 17.36], [-6.0, 8.53, 19.36], [-8.0, 7.24, 19.36], [-7.97, 5.65, 21.32], [-5.97, 9.9, 21.24], [-5.95, 8.6, 23.14], [-7.92, 7.22, 23.32], [-8.26, 5.73, 25.35], [-6.25, 9.82, 25.12], [-2.0, 2.47, 7.79], [-4.0, 1.45, 7.12], [-4.0, 0.02, 9.24], [-2.0, 4.16, 9.41], [-2.0, 2.83, 11.39], [-4.0, 1.53, 11.33], [-4.0, 0.0, 13.36], [-2.0, 4.14, 13.36], [-2.0, 2.84, 15.36], [-4.0, 1.55, 15.36], [-4.0, 0.0, 17.36], [-2.0, 4.14, 17.36], [-2.0, 2.84, 19.36], [-4.0, 1.55, 19.36], [-3.97, 0.05, 21.4], [-2.01, 4.13, 21.42], [-2.0, 2.74, 23.38], [-4.05, 1.51, 23.47], [-4.41, 0.1, 25.61], [-1.76, 3.6, 25.56], [-2.0, 8.16, 7.79], [-4.0, 7.14, 7.12], [-4.0, 5.71, 9.24], [-2.0, 9.85, 9.41], [-2.0, 8.52, 11.39], [-4.0, 7.21, 11.33], [-4.0, 5.69, 13.36], [-2.0, 9.83, 13.36], [-2.0, 8.53, 15.36], [-4.0, 7.24, 15.36], [-4.0, 5.69, 17.36], [-2.0, 9.83, 17.36], [-2.0, 8.53, 19.36], [-4.0, 7.24, 19.36], [-3.99, 5.73, 21.41], [-2.02, 9.8, 21.38], [-2.09, 8.63, 23.47], [-4.01, 7.24, 23.46], [-3.8, 4.39, 26.88], [-2.1, 9.97, 25.5], [-10.0, 2.47, 7.79], [-0.0, 1.45, 7.12], [-12.0, 0.02, 9.24], [-10.0, 4.16, 9.41], [-10.0, 2.83, 11.39], [-12.0, 1.53, 11.33], [0.0, 0.0, 13.36], [-10.0, 4.14, 13.36], [-10.0, 2.84, 15.36], [0.0, 1.55, 15.36], [0.0, 0.0, 17.36], [-10.0, 4.14, 17.36], [-10.0, 2.84, 19.36], [0.0, 1.55, 19.36], [-0.01, 11.29, 21.29], [-10.05, 4.24, 21.24], [-10.02, 2.82, 23.07], [-11.98, 1.47, 23.25], [-11.77, 0.11, 25.36], [-10.02, 3.95, 25.07], [-10.0, 8.16, 7.79], [-0.0, 7.14, 7.12], [-12.0, 5.71, 9.24], [-10.0, 9.85, 9.41], [-10.0, 8.52, 11.39], [-12.0, 7.21, 11.33], [0.0, 5.69, 13.36], [-10.0, 9.83, 13.36], [-10.0, 8.53, 15.36], [0.0, 7.24, 15.36], [0.0, 5.69, 17.36], [-10.0, 9.83, 17.36], [-10.0, 8.53, 19.36], [0.0, 7.24, 19.36], [-0.07, 5.77, 21.44], [-10.0, 9.77, 21.38], [-9.94, 8.55, 23.44], [-0.04, 7.32, 23.57], [-11.97, 5.48, 25.44], [-9.81, 9.75, 25.48], [-0.86, 10.32, 40.83], [-11.65, 2.36, 40.88], [-10.45, 0.08, 38.85], [-2.06, 1.22, 38.87], [-11.66, 2.36, 36.95], [-0.85, 10.32, 37.03], [-2.06, 1.22, 35.15], [-10.46, 0.08, 35.15], [-0.87, 10.32, 33.22], [-11.66, 2.35, 33.29], [-10.45, 0.09, 31.43], [-2.01, 1.22, 31.42], [-11.56, 2.44, 29.58], [-0.79, 10.32, 29.59], [-1.96, 1.29, 27.4], [-10.44, 0.2, 27.93], [-8.06, 1.22, 40.83], [-6.86, 4.63, 40.88], [-5.66, 2.36, 38.85], [-9.26, 3.49, 38.87], [-6.86, 4.63, 36.95], [-8.05, 1.22, 37.03], [-9.26, 3.49, 35.15], [-5.66, 2.35, 35.15], [-8.06, 1.21, 33.22], [-6.86, 4.63, 33.29], [-5.74, 2.4, 31.38], [-9.28, 3.52, 31.42], [-6.01, 4.93, 29.09], [-8.08, 1.2, 29.71], [-8.81, 3.51, 27.58], [-5.63, 2.14, 27.66], [-10.46, 5.77, 40.83], [-9.26, 9.18, 40.88], [-8.06, 6.91, 38.85], [-11.66, 8.04, 38.87], [-9.26, 9.18, 36.95], [-10.45, 5.77, 37.03], [-11.66, 8.04, 35.15], [-8.06, 6.9, 35.15], [-10.46, 5.76, 33.22], [-9.26, 9.18, 33.29], [-8.02, 6.82, 31.25], [-11.71, 8.04, 31.52], [-9.63, 9.06, 29.56], [-10.61, 5.95, 29.45], [-11.99, 8.39, 26.87], [-8.18, 6.95, 27.98], [-5.66, 8.04, 40.83], [-4.46, 0.08, 40.88], [-3.26, 9.19, 38.85], [-6.86, 10.32, 38.87], [-4.46, 0.08, 36.95], [-5.65, 8.04, 37.03], [-6.86, 10.32, 35.15], [-3.26, 9.18, 35.15], [-5.66, 8.04, 33.22], [-4.46, 0.08, 33.29], [-3.23, 9.1, 31.31], [-6.85, 10.26, 31.41], [-4.35, 0.16, 29.59], [-5.56, 7.93, 29.44], [-6.99, 10.29, 27.78], [-3.23, 9.36, 27.85], [-3.26, 3.49, 40.83], [-2.06, 6.91, 40.88], [-0.86, 4.63, 38.85], [-4.46, 5.77, 38.87], [-2.06, 6.91, 36.95], [-3.25, 3.49, 37.03], [-4.46, 5.77, 35.15], [-0.87, 4.63, 35.15], [-3.27, 3.49, 33.22], [-2.06, 6.9, 33.29], [-0.91, 4.71, 31.38], [-4.42, 5.75, 31.56], [-2.85, 6.54, 28.92], [-3.28, 3.43, 29.6], [-5.42, 7.03, 25.96], [-0.82, 4.58, 27.94]], "relaxed_positions_A": [[-6.0, 2.47, 7.79], [-8.0, 1.45, 7.12], [-8.0, 0.02, 9.24], [-6.0, 4.16, 9.41], [-6.0, 2.83, 11.39], [-8.0, 1.53, 11.33], [-8.0, 0.0, 13.36], [-6.0, 4.14, 13.36], [-6.0, 2.84, 15.36], [-8.0, 1.55, 15.36], [-8.0, 0.0, 17.36], [-6.0, 4.14, 17.36], [-6.0, 2.84, 19.36], [-8.0, 1.55, 19.36], [-8.02, 11.36, 21.34], [-5.97, 4.14, 21.39], [-6.01, 2.92, 23.47], [-8.0, 1.61, 23.24], [-8.14, 0.48, 25.47], [-6.19, 3.98, 25.65], [-6.0, 8.16, 7.79], [-8.0, 7.14, 7.12], [-8.0, 5.71, 9.24], [-6.0, 9.85, 9.41], [-6.0, 8.52, 11.39], [-8.0, 7.21, 11.33], [-8.0, 5.69, 13.36], [-6.0, 9.83, 13.36], [-6.0, 8.53, 15.36], [-8.0, 7.24, 15.36], [-8.0, 5.69, 17.36], [-6.0, 9.83, 17.36], [-6.0, 8.53, 19.36], [-8.0, 7.24, 19.36], [-7.97, 5.67, 21.34], [-5.98, 9.91, 21.23], [-5.95, 8.62, 23.15], [-7.93, 7.25, 23.32], [-8.32, 5.81, 25.37], [-6.2, 9.81, 25.16], [-2.0, 2.47, 7.79], [-4.0, 1.45, 7.12], [-4.0, 0.02, 9.24], [-2.0, 4.16, 9.41], [-2.0, 2.83, 11.39], [-4.0, 1.53, 11.33], [-4.0, 0.0, 13.36], [-2.0, 4.14, 13.36], [-2.0, 2.84, 15.36], [-4.0, 1.55, 15.36], [-4.0, 0.0, 17.36], [-2.0, 4.14, 17.36], [-2.0, 2.84, 19.36], [-4.0, 1.55, 19.36], [-3.98, 0.07, 21.41], [-2.01, 4.13, 21.42], [-2.0, 2.76, 23.4], [-4.06, 1.53, 23.47], [-4.32, 0.1, 25.61], [-1.78, 3.54, 25.62], [-2.0, 8.16, 7.79], [-4.0, 7.14, 7.12], [-4.0, 5.71, 9.24], [-2.0, 9.85, 9.41], [-2.0, 8.52, 11.39], [-4.0, 7.21, 11.33], [-4.0, 5.69, 13.36], [-2.0, 9.83, 13.36], [-2.0, 8.53, 15.36], [-4.0, 7.24, 15.36], [-4.0, 5.69, 17.36], [-2.0, 9.83, 17.36], [-2.0, 8.53, 19.36], [-4.0, 7.24, 19.36], [-3.99, 5.72, 21.41], [-2.03, 9.82, 21.38], [-2.08, 8.65, 23.46], [-3.99, 7.26, 23.44], [-3.79, 4.39, 26.96], [-2.07, 9.95, 25.53], [-10.0, 2.47, 7.79], [-0.0, 1.45, 7.12], [-12.0, 0.02, 9.24], [-10.0, 4.16, 9.41], [-10.0, 2.83, 11.39], [-12.0, 1.53, 11.33], [0.0, 0.0, 13.36], [-10.0, 4.14, 13.36], [-10.0, 2.84, 15.36], [0.0, 1.55, 15.36], [0.0, 0.0, 17.36], [-10.0, 4.14, 17.36], [-10.0, 2.84, 19.36], [0.0, 1.55, 19.36], [-0.01, 11.3, 21.3], [-10.04, 4.23, 21.25], [-10.02, 2.82, 23.1], [-11.98, 1.49, 23.25], [-11.82, 0.22, 25.41], [-10.06, 4.01, 25.06], [-10.0, 8.16, 7.79], [-0.0, 7.14, 7.12], [-12.0, 5.71, 9.24], [-10.0, 9.85, 9.41], [-10.0, 8.52, 11.39], [-12.0, 7.21, 11.33], [0.0, 5.69, 13.36], [-10.0, 9.83, 13.36], [-10.0, 8.53, 15.36], [0.0, 7.24, 15.36], [0.0, 5.69, 17.36], [-10.0, 9.83, 17.36], [-10.0, 8.53, 19.36], [0.0, 7.24, 19.36], [-0.06, 5.76, 21.44], [-10.0, 9.78, 21.38], [-9.95, 8.57, 23.44], [-0.04, 7.32, 23.53], [-12.06, 5.51, 25.41], [-9.88, 9.79, 25.48], [-0.85, 10.29, 40.94], [-11.64, 2.33, 40.99], [-10.44, 0.05, 38.97], [-2.05, 1.19, 38.98], [-11.65, 2.33, 37.06], [-0.84, 10.29, 37.14], [-2.05, 1.19, 35.26], [-10.45, 0.05, 35.26], [-0.85, 10.29, 33.33], [-11.65, 2.32, 33.4], [-10.42, 0.07, 31.45], [-2.0, 1.21, 31.47], [-11.49, 2.42, 29.61], [-0.78, 10.25, 29.64], [-1.93, 1.27, 27.56], [-10.4, 0.15, 27.92], [-8.05, 1.19, 40.94], [-6.84, 4.6, 40.99], [-5.64, 2.33, 38.97], [-9.25, 3.46, 38.98], [-6.85, 4.6, 37.06], [-8.04, 1.19, 37.14], [-9.25, 3.46, 35.26], [-5.65, 2.32, 35.26], [-8.05, 1.18, 33.33], [-6.85, 4.6, 33.4], [-5.72, 2.34, 31.48], [-9.23, 3.51, 31.5], [-6.15, 4.8, 29.23], [-8.04, 1.2, 29.73], [-8.89, 3.47, 27.56], [-5.64, 2.15, 27.64], [-10.45, 5.74, 40.94], [-9.24, 9.15, 40.99], [-8.04, 6.88, 38.97], [-11.65, 8.01, 38.98], [-9.25, 9.15, 37.06], [-10.44, 5.74, 37.14], [-11.65, 8.01, 35.26], [-8.05, 6.87, 35.26], [-10.45, 5.73, 33.33], [-9.25, 9.15, 33.4], [-8.0, 6.81, 31.34], [-11.69, 8.01, 31.6], [-9.58, 9.04, 29.6], [-10.57, 5.9, 29.49], [-11.97, 8.4, 26.91], [-8.15, 6.93, 28.01], [-5.65, 8.01, 40.94], [-4.44, 0.05, 40.99], [-3.24, 9.16, 38.97], [-6.85, 10.29, 38.98], [-4.45, 0.05, 37.06], [-5.64, 8.02, 37.14], [-6.85, 10.29, 35.26], [-3.25, 9.15, 35.26], [-5.65, 8.01, 33.33], [-4.45, 0.05, 33.4], [-3.24, 9.09, 31.34], [-6.85, 10.22, 31.47], [-4.39, 0.14, 29.65], [-5.53, 7.83, 29.43], [-6.92, 10.24, 27.84], [-3.23, 9.32, 27.86], [-3.25, 3.46, 40.94], [-2.04, 6.88, 40.99], [-0.84, 4.6, 38.97], [-4.45, 5.74, 38.98], [-2.05, 6.88, 37.06], [-3.24, 3.46, 37.14], [-4.45, 5.74, 35.26], [-0.85, 4.6, 35.26], [-3.25, 3.46, 33.33], [-2.05, 6.87, 33.4], [-0.89, 4.66, 31.41], [-4.42, 5.74, 31.63], [-2.75, 6.52, 29.03], [-3.34, 3.47, 29.65], [-5.38, 6.96, 25.92], [-0.8, 4.53, 27.94]], "largest_force_eV_per_A": 0.03}, "notes_on_the_results": {"warnings": ["The joined cell has rearranged, moving an atom of In in AlInP₂ by 2.1 Å and an atom of La in LaMg₃ by 2.3 Å, and another search could end elsewhere."]}, "run_times": ["structure search with the learned potential PET-MAD and D3 (200 atoms): 627 s on 16 vCPUs (AMD EPYC).", "r²SCAN+rVV10 potentials and edges of a bulk crystal in our DFT code (4 atoms): 5 s on 16 vCPUs (AMD EPYC).", "HSE06 band edges of a bulk crystal in our DFT code (4 atoms): 7 s on 16 vCPUs (AMD EPYC).", "r²SCAN+rVV10 relaxation of a slab in our DFT code, 7 runs (80 to 200 atoms): 58 to 746 s each on 16 vCPUs (AMD EPYC, Intel Xeon).", "r²SCAN+rVV10 single point of a slab in our DFT code, 3 runs (200 atoms): 208 to 246 s each on 60 vCPUs (Intel Xeon).", "r²SCAN+rVV10 single point of a slab in our DFT code, 4 runs (80 to 120 atoms): 73 to 279 s each on 16 vCPUs (Intel Xeon)."]}